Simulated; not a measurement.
{"property": "nucleation of a metal on a surface: a small cluster, flat against heaped", "metal": "Ir", "atoms": 2, "substrate": "fluorinated α-Al₂O₃(0001), with 15.3 bridging F per nm²", "series": ["Ir clusters on fluorinated α-Al₂O₃(0001), with 15.3 bridging F per nm², by the number of atoms", "Clusters of 2 atoms on fluorinated α-Al₂O₃(0001), with 15.3 bridging F per nm², by the metal", "Clusters of 2 Ir atoms, by the substrate"], "slab": "The slab was cut from the bulk crystal, with 4 Al–O₃–Al layers, of which the lowest is held. Each outer Al and its three O were replaced by three F. Its back has the same ending, which is held too. Its cell has 126 atoms.", "method": "Plane-wave PAW DFT, with a dipole correction, a 2×2 k-mesh and 0.03 eV of Gaussian smearing, from which the energies are extrapolated to none. r²SCAN+rVV10 (cutoff 570 eV) chose the structures. PBEsol (510 eV) and rev-vdW-DF2 (510 eV) relaxed those again wherever they give a value, with no wider search. All are on r²SCAN+rVV10's lattice. HSE06+D3(BJ) (510 eV) gives single points on r²SCAN+rVV10's structures. In the DFT code each final energy had a search for lower electronic states with collinear spins, which doesn't try every magnetic order. There is no spin–orbit, zero-point or thermal term, and no vibrations were calculated. The free atom is in each method's lowest state, which needn't be the real atom's.", "search": "The learned potentials PET-MAD-S v1.6.0 and PET-OMat-S v1.0.0 (with D3) and a third one relaxed 366 random, grown and altered starts, and any that split or came within 4.3 Å of its periodic image was dropped. r²SCAN+rVV10 at 450 eV on a 1×1 k-mesh shifted off Γ began to relax 16 of their low structures, and went on with 8, of which 4 had the full settings. A potential also chose some of the relaxations' steps, but every structure here ends on DFT's own forces (at most 0.06 eV/Å, or 0.08 in the other relaxed methods).", "definitions": "A cluster is heaped if an atom sits on top of others, or stands over 1.2 Å above one and clearly further from the slab, so an upright one counts. Any other is called flat, and can be tilted, puckered or even three-dimensional. Either may be a saddle. One under which a bond of the slab has parted counts apart, as reacted. Reactions, alloying and defects weren't searched for. But for their difference, the energies are of the lower of flat and heaped, and a positive binding is a gain.", "known_errors": "This method missed our own marks against measurements. In r²SCAN+rVV10, dimers' binding on metals had a median error of 47% (0.09 eV; always guessing the measured median gives 34%), too strong in 6 of 14, with the right sign in 10 of 11 changes over 0.1 eV. Lone atoms' binding, nearly all on metals, had a median error of 26% (0.53 eV; always guessing the measured median gives 15%), too strong in 21 of 26, with the right sign in 48 of 62 changes over 0.1 eV. Whether the flat cluster of six is the lower gave the observed wetting in 50 of 59 pairs, and wrongly said 'wets' in 9 and 'does not wet' in 0, while guessing that metals alone are wetted gets 50. No nitride, silica or passivated face was among these. A search of twice the effort from another seed, on 25 random pairs of this sort, ended over 0.1 eV lower for 8 of 129 structures and as much higher for 1 (by at most 1.2 eV, or 11% of that one's binding against free atoms). It found 6 forms that the first hadn't, and missed 3. With a denser mesh (and a metal one layer thicker) or a wider sheet, the binding per atom of 12 clusters of four against free atoms moved by at most 0.09 eV (2%). Heaped less flat moved by at most 0.11 eV (10% of its mean size), but for one case whose new search missed the lowest heap, by 2.0 eV.", "energies_eV": {"heaped less flat, for the whole cluster (positive if flat is lower)": {"r²SCAN+rVV10": -0.16, "PBEsol": -0.17, "rev-vdW-DF2": -0.1, "HSE06+D3(BJ)": -0.06}, "binding per atom, against lone adatoms": {"r²SCAN+rVV10": 2.03, "PBEsol": 2.74, "rev-vdW-DF2": 2.42, "HSE06+D3(BJ)": 1.63}, "binding of the last atom, against a lone adatom": {"r²SCAN+rVV10": 4.06, "PBEsol": 5.48, "rev-vdW-DF2": 4.84, "HSE06+D3(BJ)": 3.26}, "energy per atom over the bulk metal": {"r²SCAN+rVV10": 5.29, "PBEsol": 5.59, "rev-vdW-DF2": 5.12}, "binding per atom, against free atoms": {"r²SCAN+rVV10": 2.29, "PBEsol": 2.79, "rev-vdW-DF2": 2.59, "HSE06+D3(BJ)": 1.98}}, "agreement_on_the_sign": {"heaped less flat, for the whole cluster (positive if flat is lower)": "all 4 methods agree", "binding per atom, against lone adatoms": "all 4 methods agree"}, "structures_in_r²SCAN+rVV10": {"surface_cell_ang": [[12.58, 0.0], [-6.29, 10.89]], "flat": {"shape": "a line", "raised_atoms": 0, "distances_between_neighbours_ang": [2.18], "each_atom's_nearest_in_the_slab_ang": ["F 3.28", "F 3.37"], "heights_over_the_clean_slab's_highest_atom_but_H_ang": [2.89, 3.19], "largest_move_of_a_slab_atom_but_H_ang": 0.02, "bader_charge_e": 0.05, "atoms'_Hirshfeld_moments_muB": [2.0, 2.0], "moment_of_the_cell_muB": 4.0, "highest_filled_and_lowest_empty_level_on_the_mesh_from_the_vacuum_eV": [-4.88, -4.07], "binding_within_the_cluster_lifted_off_and_frozen_eV": 4.13, "binding_of_that_frozen_cluster_to_the_slab_eV": 0.29, "distance_to_its_periodic_image_ang": 10.6, "atoms_from_its_middle_ang": ["Ir -0.84 -0.68 -0.15", "Ir 0.84 0.68 0.15"], "nearest_slab_atoms_ang": ["F -2.04 -1.69 -3.03", "F 1.57 1.45 -3.05", "F -0.92 1.21 -3.05", "F 1.01 -1.20 -3.05"]}, "heaped": {"shape": "a line", "raised_atoms": 1, "distances_between_neighbours_ang": [2.19], "each_atom's_nearest_in_the_slab_ang": ["F 4.61", "F 2.43"], "heights_over_the_clean_slab's_highest_atom_but_H_ang": [4.41, 2.33], "largest_move_of_a_slab_atom_but_H_ang": 0.03, "bader_charge_e": 0.02, "atoms'_Hirshfeld_moments_muB": [2.1, 1.8], "moment_of_the_cell_muB": 4.0, "highest_filled_and_lowest_empty_level_on_the_mesh_from_the_vacuum_eV": [-4.56, -3.77], "binding_within_the_cluster_lifted_off_and_frozen_eV": 4.13, "binding_of_that_frozen_cluster_to_the_slab_eV": 0.46, "distance_to_its_periodic_image_ang": 12.1, "atoms_from_its_middle_ang": ["Ir -0.33 0.06 1.04", "Ir 0.33 -0.06 -1.04"], "nearest_slab_atoms_ang": ["F 1.06 -0.15 -3.35", "F 0.02 -2.42 -3.38", "F -1.99 -0.64 -3.39"]}}, "states_in_HSE06+D3(BJ)": {"flat": {"moment_of_the_cell_muB": 4.0, "highest_filled_and_lowest_empty_level_on_the_mesh_from_the_vacuum_eV": [-5.3, -3.58]}, "heaped": {"moment_of_the_cell_muB": 4.0, "highest_filled_and_lowest_empty_level_on_the_mesh_from_the_vacuum_eV": [-5.08, -3.14]}, "clean slab": {"band_edges_from_the_vacuum_on_a_3x3_mesh_through_Gamma_eV": [-10.19, -1.5]}, "D3's_part_of_heaped_less_flat_which_can_jump_with_coordination_eV": 0.06}, "lone_adatom": {"binding_against_the_free_atom_eV": {"r²SCAN+rVV10": 0.26, "PBEsol": 0.05, "rev-vdW-DF2": 0.17, "HSE06+D3(BJ)": 0.35}, "in_r²SCAN+rVV10": {"each_atom's_nearest_in_the_slab_ang": ["F 3.01, F 3.01, F 3.02"], "heights_over_the_clean_slab's_highest_atom_but_H_ang": [2.43], "largest_move_of_a_slab_atom_but_H_ang": 0.01, "bader_charge_e": 0.04, "atoms'_Hirshfeld_moments_muB": [2.9], "moment_of_the_cell_muB": 3.0, "highest_filled_and_lowest_empty_level_on_the_mesh_from_the_vacuum_eV": [-5.2, -4.14]}}, "free_atom's_unpaired_electrons": {"r²SCAN+rVV10": 3.0, "PBEsol": 3.0, "rev-vdW-DF2": 3.0, "HSE06+D3(BJ)": 3.0}, "bulk_metal_cohesive_energy_eV": {"r²SCAN+rVV10": 7.58, "PBEsol": 8.38, "rev-vdW-DF2": 7.71}, "clean_slab_in_r²SCAN+rVV10": {"band_edges_from_the_vacuum_on_a_3x3_mesh_through_Gamma_eV": [-9.32, -1.61]}, "run_times": ["relaxations with a learned potential, and not DFT, 6 runs (127 to 128 atoms): 1 to 16 s each on one shared H100.", "search for a cluster's structures on the learned potential PET-MAD-S v1.6.0, 2 runs (127 to 128 atoms): 149 to 705 s each on 8 vCPUs (AMD EPYC, Intel Xeon).", "search for a cluster's structures on the learned potential PET-OMat-S v1.0.0, 2 runs (127 to 128 atoms): 166 to 457 s each on 8 vCPUs (Intel Xeon).", "r²SCAN+rVV10 points of a first look at a cluster, in the DFT code, 5 runs (127 to 128 atoms): 234 to 847 s each on 8 vCPUs (AMD EPYC, AMD EPYC 9755, Intel Xeon).", "r²SCAN+rVV10 points of a first look at a cluster (first steps chosen on PET-MAD-S v1.6.0, corrected to them), in the DFT code, 7 runs (127 to 128 atoms): 260 to 1,367 s each on 8 vCPUs (AMD EPYC, AMD EPYC 9755, Intel Xeon).", "r²SCAN+rVV10 points of a first look at a cluster (first steps chosen on PET-OMat-S v1.0.0, corrected to them), in the DFT code, 11 runs (127 to 128 atoms): 192 to 1,975 s each on 8 vCPUs (AMD EPYC, AMD EPYC 9755, Intel Xeon).", "r²SCAN+rVV10 points that relax a cluster (first steps chosen on PET-MAD-S v1.6.0, corrected to them), in the DFT code, 3 runs (127 to 128 atoms): 274 to 932 s each on 8 vCPUs (AMD EPYC 9755).", "r²SCAN+rVV10 points that relax a cluster (first steps chosen on PET-OMat-S v1.0.0, corrected to them), in the DFT code, 4 runs (127 to 128 atoms): 668 to 2,886 s each on 8 vCPUs (AMD EPYC 9755, Intel Xeon).", "r²SCAN+rVV10 points that relax a cluster, with the search for lower states (first steps chosen on PET-OMat-S v1.0.0, corrected to them), in the DFT code, 4 runs (127 to 128 atoms): 1,646 to 4,564 s each on 16 vCPUs (Intel Xeon, Intel Xeon Platinum 8259CL).", "r²SCAN+rVV10 points that relax a cluster, with the search for lower states (first steps chosen on PET-MAD-S v1.6.0, corrected to them), in the DFT code (128 atoms): 2,233 s on 16 vCPUs (Intel Xeon).", "PBEsol points that relax a cluster, with the search for lower states (first steps chosen on PET-OMat-S v1.0.0, corrected to them), in the DFT code, 3 runs (127 to 128 atoms): 296 to 694 s each on 16 vCPUs (AMD EPYC, Intel Xeon).", "rev-vdW-DF2 points that relax a cluster, with the search for lower states (first steps chosen on PET-OMat-S v1.0.0, corrected to them), in the DFT code, 3 runs (127 to 128 atoms): 683 to 1,044 s each on 16 vCPUs (AMD EPYC, Intel Xeon).", "HSE06+D3(BJ) single point of a cluster on its slab, with the search for lower states, in the DFT code (128 atoms): 5,397 s on 32 vCPUs (Intel Xeon).", "r²SCAN+rVV10 single points of a cluster lifted off its slab, with the search for lower states, in the DFT code, 2 runs (2 atoms): 136 to 188 s each on 8 vCPUs (AMD EPYC 9755, Intel Xeon).", "HSE06+D3(BJ) single point of a cluster on its slab, with the search for lower states, in the DFT code, 2 runs (127 to 128 atoms): 98 to 341 s each on one H100.", "r²SCAN+rVV10 relaxation of a clean slab (126 atoms): 251 s on 16 vCPUs (Intel Xeon).", "test of whether clusters break a slab's bonds, on the learned potential PET-MAD-S v1.6.0 (130 atoms): 417 s on 4 vCPUs (AMD EPYC).", "test of whether clusters break a slab's bonds, on the learned potential PET-OMat-S v1.0.0 (130 atoms): 294 s on 4 vCPUs (AMD EPYC).", "drawing of a cluster's random starts, 14 runs (127 to 132 atoms): 3 to 5 s each on 4 vCPUs (AMD EPYC, Intel Xeon).", "r²SCAN+rVV10 points that relax a cluster, in the DFT code (127 atoms): 347 s on 8 vCPUs (AMD EPYC 9755).", "r²SCAN+rVV10 points that relax a cluster, with the search for lower states, in the DFT code (127 atoms): 1,332 s on 16 vCPUs (Intel Xeon Platinum 8488C).", "PBEsol relaxation of a clean slab, 2 runs (126 atoms): 38 to 140 s each on 16 vCPUs (Intel Xeon).", "rev-vdW-DF2 relaxation of a clean slab, 2 runs (126 atoms): 41 to 255 s each on 16 vCPUs (Intel Xeon).", "r²SCAN+rVV10 single point of a clean slab, with the search for lower states, in the DFT code (126 atoms): 245 s on 16 vCPUs (AMD EPYC 9755).", "r²SCAN+rVV10 states of a free atom in the DFT code (1 atoms): 242 s on 8 vCPUs (AMD EPYC).", "r²SCAN+rVV10 relaxation of a bulk metal in the DFT code (1 atoms): 12 s on 8 vCPUs (AMD EPYC).", "r²SCAN+rVV10 single point of a clean slab, for its band edges, in the DFT code (126 atoms): 13 s on 32 vCPUs (AMD EPYC).", "PBEsol single point of a clean slab, with the search for lower states, in the DFT code (126 atoms): 96 s on 16 vCPUs (Intel Xeon).", "PBEsol states of a free atom in the DFT code (1 atoms): 33 s on 8 vCPUs (AMD EPYC).", "PBEsol relaxation of a bulk metal in the DFT code (1 atoms): 8 s on 8 vCPUs (AMD EPYC).", "rev-vdW-DF2 single point of a clean slab, with the search for lower states, in the DFT code (126 atoms): 114 s on 16 vCPUs (AMD EPYC).", "rev-vdW-DF2 states of a free atom in the DFT code (1 atoms): 81 s on 8 vCPUs (AMD EPYC).", "rev-vdW-DF2 relaxation of a bulk metal in the DFT code (1 atoms): 10 s on 8 vCPUs (AMD EPYC).", "HSE06+D3(BJ) single point of a clean slab, with the search for lower states, in the DFT code (126 atoms): 1,482 s on 32 vCPUs (Intel Xeon).", "HSE06+D3(BJ) states of a free atom in the DFT code (1 atoms): 86 s on 8 vCPUs (AMD EPYC).", "HSE06+D3(BJ) single point of a clean slab, for its band edges, in the DFT code (126 atoms): 319 s on 32 vCPUs (AMD EPYC 9755)."]}